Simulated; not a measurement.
{"title": "Electromigration barriers: the Si antisite with a vacancy in Ru2Si", "crystal": {"formula": "Ru2Si", "structure": "space group Pnma", "space group": "Pnma (62)", "r²SCAN conventional cell's edges in Å, and its angles": [5.265, 4.005, 7.392, 90.0, 90.0, 90.0]}, "method": "Plane-wave PAW DFT in our DFT code, in a periodic cell of 96 sites, at the perfect crystal's lattice at 0 K, with no spin–orbit coupling or zero-point energy. The learned potential PET-MAD proposed the starting structures, and gives none of the values. Structures and vibrations are r²SCAN's, without spin, with 0.25 eV of Gaussian smearing and k-points about 0.24 Å⁻¹ apart. Energies are single points on an interpolated mesh that is three times as fine, extrapolated from 0.15 eV of smearing to none, each with a search for lower electronic and magnetic states at 0.39 Å⁻¹. PBEsol and RPBE take those structures, scaled to their own volumes of the crystal. The smooth cutoff's middle is 450 eV in r²SCAN and 360 eV in the others. Each energy is corrected to zero pressure, by r²SCAN's stress and bulk modulus. The vibrations of form 2, form 3, form 4, form 5 and the saddle of hop 5 were run separately, in 69 minutes on an H100, and aren't among its listed runs.", "lab_check": "This method missed its lab check. The main method differed from the measured values of 12 energies of vacancies' formation and migration by 12% on average; 5 elements' activation energies of self-diffusion by 3% on average; 5 elements' diffusion coefficients at high temperatures by a factor of 6.9 on average (all too low); 7 tracers' activation energies in compounds by 27% on average (5 too high); and 4 tracers' diffusion coefficients in compounds by a factor of 110 on average (all too low). Those are in Al, Co, Cu, Mo, MoSi2, Ni2Si, Ni3Al, NiAl, TiAl and W, and we found no firm value for Ru, Rh or Ir. Only the compounds' tracers were outside our limits. Compounds were taken as exactly stoichiometric, though a slight excess of one element can move their energies by more than these misses.", "our_tests": "In r²SCAN, in five or six crystals of high symmetry, cells of over twice the size moved 24 single defects' formation energies by 2% on average (0.13 eV at most), and 10 vacancies' barriers by 2% (0.08 eV). One of those cells' 9 searches for an interstitial missed its lowest form, by 0.2 eV. Denser k-points moved such energies by under 1% on average, and prefactors by up to threefold. A second search, on another potential, repeated 20 of 20 defects' barriers, and VASP's single points differed on 13 by under 1% on average (0.04 eV at most). A search can still miss a lower form or route. ", "about": "As this defect travels it carries 2 Ru atoms the other way and 1 Si atom with it. A migration barrier is the highest saddle of the lowest route found on which the defect advances without end, over the lowest form that has the same atoms, which needn't lie on that route. How much it carries depends on its number too, so the activation energy adds its formation energy, with atoms taken from or given to the bulk. That is an effective energy at 300 °C, with the chemical potentials that the bulk's single defects set at the exact composition. Rates are from classical harmonic transition-state theory, with the forms in equilibrium with each other, and are poor for barriers under about 0.15 eV. All methods use r²SCAN's vibrations of all the free atoms, in which any mode under 1.0 THz counts as that, but for a saddle's unstable one. Diffusion is that of a walk on the listed hops. A hop with no prefactor of its own takes that of r²SCAN's limiting one, and a form with no vibrations of its own takes the entropy of r²SCAN's lowest. The walk's count of parallel paths can be threefold off. The temperatures stand for a working chip, an accelerated test and the hottest step in making its wiring, at zero pressure. The current's force isn't calculated here. Lengths are in Å, volumes in Å³, charges in e and moments in μB. Bader charges are rough, and are left out where the program found their basins unstable.", "search": {"about": "The potential tried hops of near atoms of either element into an empty site, and of two in a chain where one alone fell back. The defect had to stay within about 5 Å across, with at most three further misplaced atoms or empty sites. It sought no saddle over 7 eV. r²SCAN screened the likely hops by single points, and refined the lowest routes by climbing-image elastic bands.", "on the potential": {"forms": 110, "elastic bands": 595}, "in r²SCAN": {"single points": 49, "relaxations": 12, "elastic bands": 8}}, "effective formation energy of its lowest form, eV": {"r²SCAN": 2.22, "PBEsol": 2.41, "RPBE": 2.14, "spread": "0.27 eV, or 12% of their mean size"}, "binding energy of form 1 against its parts far apart (Ru vacancy and Si on Ru's site), in eV, positive if bound": {"r²SCAN": 0.32, "PBEsol": 0.08, "RPBE": 0.22}, "supercell": [[0.0, -8.0107, 7.3918], [0.0, 8.0107, 7.3918], [-10.5297, 0.0, 7.3918]], "perfect crystal, in r²SCAN": {"Si": {"mean Bader charge": 0.75, "mean Bader volume": 9.7}, "Ru": {"mean Bader charge": -0.37, "mean Bader volume": 14.6}}, "forms, with energies over each method's lowest": [{"form": 1, "energy, eV": {"r²SCAN": 0.0, "PBEsol": 0.2, "RPBE": 0.03}, "in r²SCAN": {"parts": [{"part": "Ru vacancy", "site's multiplicity and symmetry": "4, .m.", "neighbours": {"Ru": "1 at 2.41, 2 at 2.51, 1 at 2.67, 3 at 2.77", "Si": "2 at 2.61, 1 at 2.62, 1 at 2.78, 2 at 2.84"}, "neighbours in the perfect cell": {"Si": "2 at 2.45, 1 at 2.49, 2 at 2.87", "Ru": "2 at 2.69, 1 at 2.73, 3 at 2.76, 2 at 2.83"}, "neighbours' mean Bader charges": {"Ru": -0.44, "Si": 0.74}}, {"part": "Si on Ru's site", "site's multiplicity and symmetry": "4, .m.", "neighbours": {"Ru": "2 at 2.49, 1 at 2.52, 1 at 2.56, 2 at 2.60, 1 at 2.67", "Si": "2 at 2.60, 1 at 2.85, 1 at 3.04"}, "Bader charge": 0.51, "Bader volume": 11.4}], "the parts' distances from each other, from an antisite's lattice site": [2.69], "structure": {"elements, in order": "Si33Ru62", "positions": [[-1.1097, -3.0031, 10.3693], [-4.0567, -1.0013, 11.9642], [-3.5804, -3.1782, 7.9527], [-1.5959, -1.0014, 14.0146], [-1.1099, 1.0005, 10.3693], [-4.2101, 2.8701, 11.7167], [-3.5805, 1.1756, 7.9527], [-1.5765, -4.9955, 6.6613], [-1.0494, 1.0111, 2.9584], [-4.2102, -4.8727, 11.7166], [-3.6729, 0.9976, 15.4853], [-1.5765, 2.993, 6.6613], [-1.0494, 4.997, 10.3503], [-4.1642, -1.0013, 4.5531], [-3.6729, 5.0106, 8.0935], [-1.5154, -1.0013, 6.5567], [-6.2999, 5.0444, 10.3942], [-9.4849, -1.0013, 19.1913], [-8.9454, -2.9911, 15.5229], [-6.5999, -1.0012, 6.6565], [-6.3851, 1.1212, 10.4399], [-9.4312, 2.9941, 11.829], [-9.0154, 1.0154, 8.1204], [-6.8444, 3.0431, 14.1407], [-6.2996, 0.9638, 17.7861], [-9.4311, -4.9968, 11.8289], [-8.9454, 0.9885, 15.523], [-6.8443, -5.0457, 14.1407], [-6.385, -3.1237, 10.4397], [-9.4351, -1.0013, 11.8071], [-9.0154, 4.9926, 15.5122], [-6.8954, -1.0013, 14.0269], [-5.304, -1.0013, 9.4019], [-0.0655, 4.9888, 5.2581], [-2.7182, -3.0019, 13.1582], [-3.6688, -2.7855, 10.3397], [-1.6746, -1.0013, 11.5743], [-0.9223, -2.9662, 7.8963], [-4.4283, -1.0013, 14.3508], [-5.1818, 3.0908, 9.4981], [-0.0655, 1.0194, 12.6498], [-2.5453, 3.0495, 8.9688], [-2.7182, 0.9993, 13.1582], [-3.669, 0.7827, 10.3395], [-1.7876, 2.9978, 11.565], [-0.9223, 0.9636, 7.8963], [-4.4097, 2.9379, 14.2208], [-5.1819, -5.0933, 9.498], [-0.0776, 1.0131, 5.2499], [-2.5453, -5.052, 8.9688], [-2.684, 0.9911, 5.7668], [-3.5283, -7.0135, 10.6266], [-1.7876, 3.0103, 4.1731], [-0.922, -7.0111, 7.8469], [-4.4096, 3.0703, 6.829], [-5.1785, -1.0013, 16.9589], [-0.0776, -3.0157, 5.2499], [-2.5616, 7.0095, 8.9517], [-2.684, -2.9937, 5.7668], [-3.5282, 5.0109, 10.6266], [-1.7376, -1.0013, 4.1271], [-0.922, 5.0085, 7.847], [-4.1527, -1.0013, 7.1602], [-10.4739, -1.0012, 16.8754], [-5.3154, 5.0363, 12.7016], [-7.8367, -1.0013, 16.3869], [-7.9349, 5.0412, 13.3155], [-8.7577, -3.0162, 18.0212], [-7.0395, 7.0095, 11.6141], [-6.1582, -2.985, 15.2619], [-9.7108, 7.0094, 14.2683], [-10.4565, -4.9942, 16.9267], [-5.3538, 0.9278, 12.634], [-7.8266, 3.0046, 8.9891], [-7.9773, 1.0091, 13.2022], [-8.791, 0.9963, 10.5831], [-6.9789, 3.0761, 11.6455], [-5.985, 0.9752, 8.0496], [-9.6703, 2.9684, 14.3174], [-10.4565, 2.9916, 16.9267], [-5.3154, 0.9718, 5.3099], [-7.8266, 3.0035, 16.3809], [-7.9348, -7.0437, 13.3156], [-8.7576, 1.0136, 18.0212], [-6.9788, -5.0786, 11.6454], [-6.1582, 0.9825, 15.2619], [-9.6703, -4.971, 14.3174], [-10.4435, -1.0013, 9.496], [-5.3538, -2.9304, 12.6339], [-7.8146, -1.0013, 8.8842], [-7.9773, -3.0117, 13.2022], [-8.7909, -2.9989, 10.5832], [-7.0057, -1.0013, 11.4623], [-5.985, -2.9778, 8.0493], [-9.6295, -1.0013, 14.2868]]}}}, {"form": 2, "energy, eV": {"r²SCAN": 0.04, "PBEsol": 0.06, "RPBE": 0.01}, "in r²SCAN": {"parts": [{"part": "Ru vacancy", "site's multiplicity and symmetry": "4, .m."}, {"part": "Si on Ru's site", "site's multiplicity and symmetry": "4, .m."}], "the parts' distances from each other, from an antisite's lattice site": [4.0], "its vibrations' entropy over form 1's, with thermal expansion, in k": 0.7, "its share of these defects at 300 °C": 0.25}}, {"form": 3, "energy, eV": {"r²SCAN": 0.06, "PBEsol": 0.07, "RPBE": 0.02}, "in r²SCAN": {"parts": [{"part": "Ru vacancy", "site's multiplicity and symmetry": "4, .m."}, {"part": "Si on Ru's site", "site's multiplicity and symmetry": "4, .m."}], "the parts' distances from each other, from an antisite's lattice site": [5.17], "its vibrations' entropy over form 1's, with thermal expansion, in k": 0.9, "its share of these defects at 300 °C": 0.19}}, {"form": 4, "energy, eV": {"r²SCAN": 0.06, "PBEsol": 0.0, "RPBE": 0.0}, "in r²SCAN": {"parts": [{"part": "Ru vacancy", "site's multiplicity and symmetry": "4, .m."}, {"part": "Si on Ru's site", "site's multiplicity and symmetry": "4, .m."}], "the parts' distances from each other, from an antisite's lattice site": [2.83], "its vibrations' entropy over form 1's, with thermal expansion, in k": -0.2, "its share of these defects at 300 °C": 0.12}}, {"form": 5, "energy, eV": {"r²SCAN": 0.08, "PBEsol": 0.15, "RPBE": 0.05}, "in r²SCAN": {"parts": [{"part": "Ru vacancy", "site's multiplicity and symmetry": "4, .m."}, {"part": "Si on Ru's site", "site's multiplicity and symmetry": "4, .m."}], "the parts' distances from each other, from an antisite's lattice site": [2.73], "its vibrations' entropy over form 1's, with thermal expansion, in k": 1.2, "its share of these defects at 300 °C": 0.17}}, {"form": 6, "energy, eV": {"r²SCAN": 0.12, "PBEsol": 0.18, "RPBE": 0.09}, "in r²SCAN": {"parts": [{"part": "Ru vacancy", "site's multiplicity and symmetry": "4, .m."}, {"part": "Si on Ru's site", "site's multiplicity and symmetry": "4, .m."}], "the parts' distances from each other, from an antisite's lattice site": [2.69]}}, {"form": 7, "energy, eV": {"r²SCAN": 0.23, "PBEsol": 0.28, "RPBE": 0.2}, "in r²SCAN": {"parts": [{"part": "Ru vacancy", "site's multiplicity and symmetry": "4, .m."}, {"part": "Si on Ru's site", "site's multiplicity and symmetry": "4, .m."}], "the parts' distances from each other, from an antisite's lattice site": [2.83]}}, {"form": 8, "energy, eV": {"r²SCAN": 0.24, "PBEsol": 0.19, "RPBE": 0.18}, "in r²SCAN": {"parts": [{"part": "Ru vacancy", "site's multiplicity and symmetry": "4, .m."}, {"part": "Si on Ru's site", "site's multiplicity and symmetry": "4, .m."}], "the parts' distances from each other, from an antisite's lattice site": [2.76]}}, {"form": 9, "energy, eV": {"r²SCAN": 0.29, "PBEsol": 0.43, "RPBE": 0.26}, "in r²SCAN": {"parts": [{"part": "Ru vacancy", "site's multiplicity and symmetry": "4, .m."}, {"part": "Si on Ru's site", "site's multiplicity and symmetry": "4, .m."}], "the parts' distances from each other, from an antisite's lattice site": [2.73]}}], "hops, with energies likewise": [{"hop": 1, "from form": 6, "to form": 1, "moves": ["Si goes 2.93 Å along about ⟨100⟩, from Ru's site to Ru's site"], "saddle, eV": {"r²SCAN": 0.39, "PBEsol": 0.39, "RPBE": 0.31}}, {"hop": 2, "from form": 9, "to form": 5, "moves": ["Si goes 2.65 Å, from Ru's site to Ru's site"], "saddle, eV": {"r²SCAN": 0.57, "PBEsol": 0.62, "RPBE": 0.49}}, {"hop": 3, "from form": 1, "to form": 5, "moves": ["Ru goes 2.15 Å, from Ru's site to Ru's site"], "saddle, eV": {"r²SCAN": 0.76, "PBEsol": 1.06, "RPBE": 0.75}}, {"hop": 4, "from form": 8, "to form": 6, "moves": ["Ru goes 2.41 Å, from Ru's site to Ru's site"], "saddle, eV": {"r²SCAN": 0.83, "PBEsol": 0.91, "RPBE": 0.73}}, {"hop": 5, "from form": 7, "to form": 7, "moves": ["Si goes 2.82 Å, from Ru's site to Ru's site"], "saddle, eV": {"r²SCAN": 1.27, "PBEsol": 1.32, "RPBE": 1.12}, "r²SCAN Vineyard prefactor from form 1, THz": 0.62}, {"hop": 6, "from form": 7, "to form": 9, "moves": ["Ru goes 2.45 Å along about ⟨12-1⟩, from Ru's site to Ru's site"], "saddle, eV": {"r²SCAN": 1.32, "PBEsol": 1.48, "RPBE": 1.19}, "r²SCAN Vineyard prefactor from form 1, THz": 6.0}, {"hop": 7, "from form": 5, "to form": 8, "moves": ["Ru goes 2.75 Å, from Ru's site to Ru's site"], "saddle, eV": {"r²SCAN": 1.52, "PBEsol": 1.67, "RPBE": 1.38}, "r²SCAN Vineyard prefactor from form 1, THz": 8.4}], "directions": {"along a": {"the hops in one period of r²SCAN's route, each in some orientation and sense": [7, 4, 1, 3, 7, 4, 1, 3], "limiting hop": {"r²SCAN": 7, "PBEsol": 7, "RPBE": 7}, "migration barrier, eV": {"r²SCAN": 1.52, "PBEsol": 1.67, "RPBE": 1.38, "spread": "0.28 eV, or 19% of their mean size"}, "activation energy, with its formation, eV": {"r²SCAN": 3.74, "PBEsol": 4.07, "RPBE": 3.52, "spread": "0.55 eV, or 15% of their mean size"}, "r²SCAN migration volume": 1.4, "rates": {"r²SCAN unstable mode, i THz": 3.6, "r²SCAN Vineyard prefactor from form 1, in the fixed cell, THz": 8.4, "prefactor with thermal expansion, as used, THz": 17.0, "prefactor in a method with another limiting hop or lowest form, from r²SCAN's vibrations of those, with thermal expansion, as used, THz": {"PBEsol": 20.0, "RPBE": 20.0}, "log10 of the passages over one such saddle each way, per second, over the number of defects in the lowest form": {"100 °C": {"r²SCAN": -7.3, "PBEsol": -9.2, "RPBE": -5.4, "spread": 3.8}, "300 °C": {"r²SCAN": -0.2, "PBEsol": -1.3, "RPBE": 1.1, "spread": 2.4}, "400 °C": {"r²SCAN": 1.8, "PBEsol": 0.8, "RPBE": 3.0, "spread": 2.2}}}, "log10 of the defect's own diffusion coefficient at 300 °C, in cm²/s": {"r²SCAN": -15.6, "PBEsol": -16.8, "RPBE": -14.6}, "limiting saddle, in r²SCAN": {"moving atoms": [{"element": "Ru", "off the straight line": 0.05, "neighbours": {"Si": "3 at 2.34", "Ru": "1 at 2.65, 1 at 2.90"}, "Bader charge": -0.52, "Bader volume": 18.0}], "structure": {"elements, in order": "Si33Ru62", "positions": [[-1.1684, -3.0504, 10.3292], [-4.155, -1.0068, 11.9983], [-3.7164, -3.0184, 8.0337], [-1.5628, -1.005, 13.9784], [-1.1101, 1.0455, 10.3854], [-4.2663, 2.9807, 11.7935], [-3.3208, 1.1857, 8.1628], [-1.6208, -4.9893, 6.6896], [-1.024, 0.9946, 2.9745], [-4.2131, -4.9627, 11.7746], [-3.6593, 1.0109, 15.4863], [-1.5842, 2.9959, 6.6808], [-1.0559, 5.026, 10.3351], [-4.1966, -0.9673, 4.5547], [-3.7235, 5.0096, 8.1085], [-1.3971, -0.992, 6.5839], [-6.2392, 5.0176, 10.4062], [-9.4907, -1.0468, 19.1426], [-8.9095, -3.0214, 15.477], [-7.0175, -1.1459, 6.5866], [-6.3573, 1.0688, 10.2952], [-9.4624, 2.9984, 11.8152], [-9.1366, 1.0122, 8.1736], [-6.8253, 3.0263, 14.1076], [-6.4014, 0.9793, 17.6913], [-9.4818, -4.9514, 11.7991], [-8.9463, 1.014, 15.5589], [-6.7172, -5.0169, 14.074], [-6.3651, -3.147, 10.4691], [-9.3787, -0.9788, 11.8248], [-8.9484, 5.0262, 15.4864], [-6.8889, -1.0034, 14.0432], [-5.1106, -1.1495, 9.6062], [-0.0923, 5.0014, 5.2115], [-2.6411, -1.0353, 8.7827], [-2.7284, -2.9977, 13.1961], [-3.6453, -2.9263, 10.5451], [-1.7803, -1.0082, 11.4696], [-0.8322, -3.0089, 7.8732], [-4.4358, -1.0009, 14.3611], [-5.1804, 2.985, 9.4756], [-0.0669, 0.9948, 12.6586], [-2.5133, 3.1453, 9.0245], [-2.7316, 0.98, 13.162], [-3.65, 0.9034, 10.5547], [-1.7913, 3.0565, 11.635], [-0.8777, 1.0184, 7.8845], [-4.3817, 3.0068, 14.2804], [-5.1968, -5.0726, 9.519], [-0.0988, 0.9886, 5.277], [-2.5659, -4.9818, 8.9773], [-2.7645, 0.8841, 5.8182], [-3.4791, -7.0116, 10.5911], [-1.7856, 2.9551, 4.2297], [-0.9747, -7.0124, 7.8645], [-4.3273, 2.9574, 6.8817], [-5.1691, -0.9856, 16.9555], [-0.0671, -2.9621, 5.2454], [-2.5418, 6.9865, 8.9404], [-2.7109, -2.9026, 5.8531], [-3.5612, 5.0174, 10.6565], [-1.7658, -1.0149, 4.1195], [-0.8623, 5.0245, 7.8369], [-10.4901, -1.0183, 16.8876], [-5.3451, 5.1009, 12.7437], [-7.8165, -0.9832, 16.3804], [-8.0042, 4.9236, 13.1954], [-8.7194, -3.0625, 17.927], [-7.0409, 7.0181, 11.5748], [-6.1839, -2.997, 15.2965], [-9.6451, 7.0005, 14.2627], [-10.4657, -5.022, 16.9124], [-5.3816, 1.0029, 12.6592], [-7.8044, 2.9092, 8.9012], [-7.9774, 1.0135, 13.222], [-8.7622, 1.0219, 10.6424], [-6.974, 3.0383, 11.5771], [-5.0798, -0.1793, 7.4736], [-9.6643, 2.9906, 14.3051], [-10.4476, 3.0232, 16.9272], [-5.3634, 1.0645, 5.1502], [-7.8236, 3.0089, 16.367], [-7.8971, -7.0023, 13.4107], [-8.8128, 1.0101, 18.0499], [-7.0715, -5.0653, 11.6153], [-6.1345, 0.997, 15.2518], [-9.7012, -4.9878, 14.2702], [-10.4005, -0.9679, 9.4971], [-5.3606, -3.0211, 12.7031], [-7.7036, -0.8375, 8.8945], [-7.9751, -3.0001, 13.1853], [-8.7551, -2.9287, 10.5304], [-6.8836, -1.0001, 11.4723], [-6.1156, -2.9501, 8.0049], [-9.5717, -0.9863, 14.305]]}}}, "along b": {"the hops in one period of r²SCAN's route, each in some orientation and sense": [6, 6, 5, 6, 6, 5], "limiting hop": {"r²SCAN": 6, "PBEsol": 6, "RPBE": 6}, "migration barrier, eV": {"r²SCAN": 1.32, "PBEsol": 1.48, "RPBE": 1.19, "spread": "0.29 eV, or 22% of their mean size"}, "form 1 isn't on this route, whose barrier from its own lowest form is, in eV": {"r²SCAN": 1.08, "PBEsol": 1.2, "RPBE": 0.99}, "activation energy, with its formation, eV": {"r²SCAN": 3.54, "PBEsol": 3.89, "RPBE": 3.33, "spread": "0.56 eV, or 16% of their mean size"}, "r²SCAN migration volume": 1.7, "rates": {"r²SCAN unstable mode, i THz": 2.4, "r²SCAN Vineyard prefactor from form 1, in the fixed cell, THz": 6.0, "prefactor with thermal expansion, as used, THz": 14.0, "prefactor in a method with another limiting hop or lowest form, from r²SCAN's vibrations of those, with thermal expansion, as used, THz": {"PBEsol": 17.0, "RPBE": 17.0}, "log10 of the passages over one such saddle each way, per second, over the number of defects in the lowest form": {"100 °C": {"r²SCAN": -4.6, "PBEsol": -6.8, "RPBE": -2.8, "spread": 4.0}, "300 °C": {"r²SCAN": 1.6, "PBEsol": 0.2, "RPBE": 2.8, "spread": 2.6}, "400 °C": {"r²SCAN": 3.3, "PBEsol": 2.1, "RPBE": 4.3, "spread": 2.2}}}, "log10 of the defect's own diffusion coefficient at 300 °C, in cm²/s": {"r²SCAN": -15.0, "PBEsol": -16.1, "RPBE": -14.0}, "limiting saddle, in r²SCAN": {"moving atoms": [{"element": "Ru", "off the straight line": 0.21, "neighbours": {"Si": "1 at 2.35, 1 at 2.36, 1 at 2.40, 1 at 2.54", "Ru": "1 at 2.67, 1 at 2.91, 1 at 2.94"}, "Bader charge": -0.56, "Bader volume": 17.8}], "structure": {"elements, in order": "Si33Ru62", "positions": [[-0.921, -2.9749, 10.4022], [-4.3925, -0.8083, 11.7574], [-3.6152, -3.0334, 8.003], [-1.5202, -0.9108, 14.1331], [-1.1582, 0.9942, 10.3669], [-4.2046, 3.0387, 11.8074], [-3.6097, 0.9854, 8.102], [-1.5818, -5.0002, 6.6408], [-1.0961, 1.0811, 3.0115], [-4.2597, -5.1777, 11.8665], [-3.649, 0.9564, 15.4618], [-1.5454, 2.9747, 6.6532], [-1.0232, 5.0075, 10.3397], [-4.1949, -1.0118, 4.4218], [-3.6842, 5.0313, 8.1323], [-1.6568, -1.0346, 6.7738], [-6.3069, 5.0061, 10.2909], [-9.2927, -1.0037, 19.2673], [-8.9389, -3.0319, 15.4559], [-6.7888, -1.012, 6.6918], [-6.348, 1.0229, 10.3764], [-9.432, 2.9859, 11.8], [-8.9545, 0.9916, 8.1224], [-6.8441, 3.014, 14.0807], [-6.2856, 1.0065, 17.7796], [-9.518, -5.023, 11.7863], [-8.9737, 1.0183, 15.5317], [-6.8119, -5.0276, 14.0699], [-6.5183, -2.9847, 10.2817], [-9.5028, -0.9827, 11.8658], [-9.071, 5.0131, 15.5313], [-6.8023, -0.9613, 14.0919], [-3.5195, -3.2078, 10.4843], [-5.2288, -1.0122, 9.5288], [0.0051, 4.9915, 5.2684], [-2.5872, -1.2058, 9.2432], [-2.4332, -2.0192, 12.2103], [-0.8714, -3.0176, 7.9114], [-4.3395, -1.0447, 14.2314], [-5.1838, 3.0258, 9.4986], [-0.0905, 0.9076, 12.589], [-2.5576, 3.0317, 8.932], [-2.7101, 0.9223, 13.1418], [-3.5676, 1.057, 10.5527], [-1.7465, 3.0008, 11.5702], [-0.9184, 0.9636, 7.9088], [-4.356, 2.9738, 14.2971], [-5.1825, -4.9092, 9.5936], [-0.097, 1.0384, 5.2747], [-2.5665, -5.0168, 8.9469], [-2.7042, 0.9656, 5.816], [-3.5251, -7.029, 10.5784], [-1.8618, 3.1357, 4.2468], [-0.8677, -6.9539, 7.8756], [-4.3295, 3.0235, 6.8795], [-5.1714, -1.0091, 16.8723], [-0.0663, -3.001, 5.2953], [-2.5391, 7.004, 8.9697], [-2.6811, -2.9967, 5.7861], [-3.4816, 5.0165, 10.5901], [-1.7307, -0.9918, 4.1872], [-0.9802, 5.0145, 7.7584], [-4.3065, -1.0038, 6.9774], [-10.4607, -0.9481, 17.062], [-5.3244, 5.0122, 12.6459], [-7.8221, -1.0088, 16.3513], [-7.9526, 5.019, 13.2318], [-8.7414, -3.0064, 17.9626], [-6.9376, 6.9888, 11.5596], [-6.1183, -3.0107, 15.2036], [-9.6515, 7.0043, 14.3095], [-10.457, -5.0035, 16.9334], [-5.3835, 1.0929, 12.6801], [-7.8165, 2.9904, 8.9485], [-7.9846, 1.0178, 13.2449], [-8.7746, 0.9771, 10.6077], [-7.0101, 3.0337, 11.5693], [-6.0753, 0.9869, 7.9114], [-9.6513, 3.023, 14.295], [-10.4615, 3.0049, 16.8907], [-5.3559, 0.9288, 5.3067], [-7.8188, 3.0396, 16.3601], [-7.9542, -7.0462, 13.2314], [-8.7146, 1.0256, 17.9883], [-7.0451, -5.0164, 11.607], [-6.0973, 1.0391, 15.3208], [-9.6515, -5.0542, 14.2459], [-10.4621, -0.9744, 9.5282], [-5.1673, -3.0041, 12.386], [-7.8283, -1.0169, 8.9579], [-7.9171, -2.9866, 13.1938], [-8.8577, -2.9897, 10.6141], [-7.0375, -0.9811, 11.6014], [-6.0733, -3.0099, 7.8553], [-9.6991, -0.9841, 14.3618]]}}}, "along c": {"the hops in one period of r²SCAN's route, each in some orientation and sense": [7, 4, 1, 3, 2, 6, 5, 6, 2, 7, 4, 1, 3, 2, 6, 5, 6, 2], "limiting hop": {"r²SCAN": 7, "PBEsol": 7, "RPBE": 7}, "energies and rates": "the same as along a", "log10 of the defect's own diffusion coefficient at 300 °C, in cm²/s": {"r²SCAN": -15.4, "PBEsol": -16.5, "RPBE": -14.4}}}, "for reference, copper's vacancy, calculated alike": {"migration barrier, eV": {"r²SCAN": 0.81, "PBEsol": 0.82, "RPBE": 0.69}, "activation energy, with its formation, eV": {"r²SCAN": 1.96, "PBEsol": 2.07, "RPBE": 1.68}}, "doubts": ["Some of these results are doubtful; see the notes after them."], "notes_on_the_results": {"doubts": ["The potential's search left paths untried or unsettled that might be lower."]}, "run_times": ["r²SCAN relaxation of the crystal, and its stresses in each functional, in our DFT code (12 atoms): 157 s on 16 vCPUs (AMD EPYC).", "r²SCAN relaxation in our DFT code (96 atoms): 36 s on 16 vCPUs (AMD EPYC).", "r²SCAN single point, with a search for lower electronic states, in our DFT code (96 atoms): 436 s on 16 vCPUs (AMD EPYC).", "PBEsol single point, with a search for lower electronic states, in our DFT code (96 atoms): 213 s on 16 vCPUs (AMD EPYC).", "RPBE single point, with a search for lower electronic states, in our DFT code (96 atoms): 205 s on 16 vCPUs (AMD EPYC).", "r²SCAN vibrations in our DFT code, 5 runs (95 to 96 atoms): 33 to 1,004 s each on one H200.", "search for forms and paths on a learned potential (95 atoms): 5,790 s on 16 vCPUs (AMD EPYC).", "r²SCAN single points on proposed structures in our DFT code, 9 runs (95 atoms): 13 to 25 s each on one H200.", "r²SCAN relaxation in our DFT code, 12 runs (95 atoms): 10 to 21 s each on one H200.", "r²SCAN climbing-image elastic band in our DFT code, 8 runs (95 atoms): 33 to 47 s each on one H200.", "r²SCAN single point, with a search for lower electronic states, in our DFT code, 16 runs (95 atoms): 20 to 28 s each on one H200.", "PBEsol single point, with a search for lower electronic states, in our DFT code, 16 runs (95 atoms): 15 to 23 s each on one H200.", "RPBE single point, with a search for lower electronic states, in our DFT code, 16 runs (95 atoms): 14 to 21 s each on one H200."]}